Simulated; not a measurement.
{"formula": "Ta7In", "space_group": "Cmmm", "property": "orbital make-up of the electronic states", "method": {"name": "r²SCAN, with Löwdin's projections of the states", "program": "our DFT code", "known_error": "In our tests on 61 crystals, our DFT code and VASP agreed within 0.05 eV on a centre and 1 point on a share nine times in ten, but another choice of orbitals often changes a share by 10 to 60% of itself, and typically moves a centre by 0.1 eV, or by 0.3 for an early metal's d and 0.7 for a metal's p."}, "notes": ["Our DFT code projects the states on free atoms' orbitals, made orthogonal by Löwdin's method, and our own script averages over energy, so counts and shares are approximate.", "A shell's centre is the mean energy of the middle 80% of its filled states, over all its element's atoms, and its marks are the means around their 10% and 90% points. Its count includes its share of the bonds, so a formally empty shell has one too.", "Energies are from the Fermi level, and states are counted down to −17 eV. A shell may have gaps between its marks, so its centre is a mean and needn't be a level. Weight in a distant band can pull a mark far out, and the centre too.", "Densities of states are of both spins, and are converged to about 5%, except beside narrow peaks and in dips. Those at the Fermi level are averaged over about 0.1 eV, so beside a steep edge they take in its tail.", "The rest of the states lies in shells that aren't named, such as most elements' outer s, or in no orbital, as between the atoms. Most metals' empty p shells aren't projected on, so their neighbours' counts and shares take in part of that weight.", "These states are calculated without spin–orbit coupling, which would split In 5p and Ta 5d."], "structure": {"cell": {"a": 6.612, "b": 13.126, "c": 3.395}, "sites": [["Ta", "2a", 0, 0, 0], ["Ta", "4i", 0, 0.2564, 0], ["Ta", "8q", 0.2315, 0.13, 0.5], ["In", "2b", 0.5, 0, 0]], "relaxed_in": "r²SCAN", "starting_structure": "a guess, made by putting other elements into another crystal's structure, and relaxing or resizing it with learned potentials"}, "values": {"filled_shells": {"Ta 5d": {"electrons_per_atom": 4.0, "centre_eV": -1.94, "lower_mark_eV": -4.0, "upper_mark_eV": -0.5}, "In 5s": {"electrons_per_atom": 1.1, "centre_eV": -6.63, "lower_mark_eV": -8.5, "upper_mark_eV": -3.1}, "In 5p": {"electrons_per_atom": 2.5, "centre_eV": -2.98, "lower_mark_eV": -6.2, "upper_mark_eV": -0.7}}, "states_at_the_fermi_level_per_eV_per_atom": 0.71, "mean_states_per_eV_per_atom_in_ranges_from_the_fermi_level": {"−1.5 to 0 eV": 1.17, "−0.3 to 0 eV": 0.75, "0 to 0.3 eV": 0.81, "0 to 1.5 eV": 0.62}, "shares_at_the_fermi_level_percent": {"Ta 5d": 85, "In 5p": 3, "the rest": 11}, "states_at_the_fermi_level_per_eV_per_atom_of_its_element": {"Ta 5d": 0.69, "In 5s": 0.021, "In 5p": 0.2}}, "ground_state": {"method": "r²SCAN", "program": "our DFT code", "energy_above_hull_meV_per_atom": 0, "magnetic_order": "none"}, "notes_on_the_results": {"notes": ["Within 1.5 eV of the Fermi level the density of states, per eV and atom and averaged over about 0.1 eV, is highest (1.75) at −1.45 eV. It stays above half of that from −1.83 to −0.28 eV. Within 1.5 eV of the Fermi level it is lowest (0.39) at +0.90 eV."]}, "run_times": {"this_property": ["Our DFT code, r²SCAN single point with density of states (8 atoms, 396 k-points, 2,299-point k-mesh for the density of states): 22 s on 16 vCPUs (AMD EPYC)."]}}